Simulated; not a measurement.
{"formula": "LaBi2O4At", "space_group": "P4/mmm", "property": "effective masses", "method": {"name": "r²SCAN without spin–orbit coupling or phonons, as the bare bands' conductivity masses, averaged over each edge's carriers at 300 K", "program": "The DFT code and BoltzTraP2 26.3.1"}, "notes": ["A carrier's mass is the harmonic mean over directions.", "The distance to the next band is the least at one k-point, among the states within 0.1 eV of the edge.", "Spin–orbit coupling on its heavy atoms can change the masses markedly.", "Values are capped at 50 mₑ. A heavier mass is only rough, and the interpolation's noise can make it far too light.", "The remaining notes are on the crystal's structure and ground state.", "Nearly all the compounds of At from which the hull is built are copies of like elements' compounds, so a missing competing phase is likelier than usual.", "Spin–orbit coupling, left out unless a result names it, is strong in At. In our r²SCAN tests it raised four astatides' formation energies by 0.2 eV per At atom, lowered KAtF₄'s by as much, and narrowed the astatides' gaps by up to 0.9 eV.", "The ground state's two gaps alone don't show whether spin–orbit coupling has inverted the bands.", "With spin–orbit coupling a gap in r²SCAN is usually too narrow, unless the bands are inverted, so it needn't be nearer the real one than the gap without."], "caution": "Some of these results are doubtful; see the notes after them.", "values": {"electron_mass_mₑ": 0.18, "electron_masses_by_direction_mₑ": {"in the ab plane": 0.14, "along c": 0.62}, "electron_density_of_states_mass_mₑ": 0.22, "effective_density_of_conduction_states_at_300_K_per_cm3": 2.5e+18, "conduction_bottom_at": "Γ", "distance_to_the_next_conduction_band_eV": 1.8, "hole_mass_mₑ": 0.57, "hole_masses_by_direction_mₑ": {"in the ab plane": 0.38, "along c": "over 50"}, "hole_density_of_states_mass_mₑ": 2.7, "effective_density_of_valence_states_at_300_K_per_cm3": 1.1e+20, "valence_top_at": "X", "distance_to_the_next_valence_band_eV": 0.7}, "structure": {"cell": {"a": 4.023, "c": 9.943}, "sites": [["La", "1a", 0, 0, 0], ["Bi", "2h", 0.5, 0.5, 0.2558], ["O", "4i", 0, 0.5, 0.1511], ["At", "1b", 0, 0, 0.5]], "relaxed_in": "r²SCAN", "starting_structure": "a guess, made by putting other elements into another crystal's structure, with its cell estimated from like compounds, by learned potentials and a fit to DFT's volumes"}, "ground_state": {"method": "r²SCAN", "program": "dft", "energy_above_hull_meV_per_atom": 0, "magnetic_order": "none"}, "notes_on_the_results": {"notes": ["Holes, whose edge lies at X: 0.38 mₑ in the ab plane and 480 along c, with a harmonic mean of 0.57. Their density-of-states mass, with all bands and valleys, is 2.69 mₑ. At the edge's own wavevector, the next band lies 1.02 eV lower. Among the states within 0.1 eV of the edge, that vertical distance falls to about 0.70 eV.", "Spin–orbit coupling may invert these bands, which would make these masses false.", "With spin–orbit coupling the valence top is at Γ, so the holes' masses may differ from these.", "The remaining notes are on the crystal's structure and ground state.", "At its size, the gap in r²SCAN is typically 20 to 40% too narrow, by our tests, and can be under half the real one."], "on_the_method": {"known_error": "Spin–orbit coupling takes much of this crystal's gap, so these masses can be far off, which our tests don't cover."}}, "run_times": {"this_property": ["r²SCAN single point with band energies, 3 runs (8 atoms, 128 k-points): from 8 s (bands at 1 k-point) to 23 s (bands at 136 k-points) on 4 vCPUs, summing to 41 s.", "r²SCAN single point with band energies, 4 runs (8 atoms, 128 k-points): from 8 s to 15 s (both of those: bands at 320 k-points) on 16 vCPUs, summing to 42 s.", "BoltzTraP2, band interpolation and Boltzmann transport (8 atoms, 2 bands, 633 irreducible k-points): 13 s on 4 vCPUs (AMD EPYC).", "Together these used 15 vCPU-minutes."]}}